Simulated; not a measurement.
{"material": "Fd-3m Gd₂Sn₂O₇(110) on F-43m CdS(110)", "family": "junctions of semiconductors and insulators", "design": {"substrate": "CdS F-43m", "film": "Gd2Sn2O7", "fit": 1}, "method": "One abrupt interface between two stoichiometric slabs in vacuum, at 0 K, with the film strained to the substrate. Indices are on the axes of each space group's standard setting. Each crystal was relaxed beforehand in r²SCAN+rVV10 in VASP. The learned potential PET-MAD ranked its faces and endings, and with D3 chose the arrangement, and but for magnetic metals and some other magnets set the film's thinning and inner displacements and each slab's far face, which DFT holds as they are. r²SCAN+rVV10 in our DFT code (PAW, 480 eV, dipole correction) relaxed up to 6 Å on each side of the interface, and the same atoms of each slab alone, for up to three pairs of endings. The values are those of the pair with the highest work of separation less the cost of its two cuts, which is the potential's less what the bare slabs gain in DFT. Band edges are those of the unstrained bulk crystals in HSE06, plus any spin–orbit shift from r²SCAN in VASP, lined up by the atoms' potentials in each slab's middle, and followed to the interface along any field there.", "check_against_measurements": {"summary": "The valence offsets were compared with published measurements on 103 pairs, whatever face was measured, and the conduction offsets on 40, many of them derived from measured gaps. They were 0.91 and 0.93 eV off (root mean square). Half of the valence offsets were within 0.38 eV, but 19 missed by over 1 eV, and the worst by 3.9 eV. Sorted afterwards, those with a face that is said to be made neutral by a partly filled plane, or with a warning of a field, did no better than predicting no change, and those with a gap of over 6 eV were about 1.2 eV off. The work and the dipole are unchecked. About a fifth of the library was added after this comparison: most of its magnets, ordered alloys and semimetals, every crystal of over 24 atoms, and those with Pr, Nd or a noble gas.", "properties": {"valence offset": {"bar": "missed, with a mean error in a change of 0.92 eV, against a bar of 0.35 and 1.76 for predicting no change", "least_change_taken_as_resolved": "0.95 eV"}, "conduction offset": {"bar": "missed, with a mean error in a change of 0.70 eV, against a bar of 0.35 and 1.42 for predicting no change", "least_change_taken_as_resolved": "0.95 eV"}}}, "known_limit": "Where our DFT code holds a lanthanide's 4f shell in the core, it uses pslibrary's PAW files with an added f projector. That projector was set by agreement with VASP, so a repeat in VASP isn't wholly independent. Our DFT code often warns that a k-mesh, which is shifted off Γ, lacks the crystal's symmetry. For 107 bulk crystals with that warning, the HSE06 gaps were within 0.1 eV of VASP's. Its effect on the slabs is untested.", "warnings": ["The 4f electrons of Gd are held in the core, as for a trivalent atom, by pslibrary's PAW files with an added f projector that was set by agreement with VASP.", "Nothing tests how far the two crystals would react in time, or whether this interface could be grown. Other faces, endings or oxygen contents can give very different values."], "caution": "Some of these results are doubtful; see the notes after them.", "substrate": {"formula": "CdS", "space_group": "F-43m", "lattice_lengths_A": [5.862, 5.862, 5.862], "face": "(110)", "cells_in_the_ending": 1, "outer_planes_before_relaxing": "CdS, CdS at 2.1 Å", "on_the_relaxed_bare_face": "each element's outermost atom lies at a depth of 0.0 Å for S and 0.7 Å for Cd", "hse06_gap_eV": 2.11, "r2scan_rvv10_gap_without_spin_orbit_coupling_eV": 1.5, "spin_orbit_coupling_included": true, "bare_ionisation_energy_eV": 6.7, "bare_electron_affinity_eV": 4.59}, "film": {"formula": "Gd2Sn2O7", "space_group": "Fd-3m", "lattice_lengths_A": [10.43, 10.43, 10.43], "face": "(110)", "cells_in_the_ending": 1, "outer_planes_before_relaxing": "GdSnO₂, O₂ at 0.6 Å, Gd₂Sn₂O₆ at 2.1 Å (the cut goes through a plane of Gd₂Sn₂O₄, and leaves it partly filled, with GdSnO₂)", "on_the_relaxed_bare_face": "each element's outermost atom lies at a depth of 0.0 Å for O, 0.3 Å for Gd and 0.3 Å for Sn", "note": "The lattice lengths are the unstrained crystal's, and the bare levels the strained film's.", "hse06_gap_eV": 4.56, "r2scan_rvv10_gap_without_spin_orbit_coupling_eV": 3.6, "spin_orbit_coupling_included": true, "bare_ionisation_energy_eV": 7.05, "bare_electron_affinity_eV": 2.49}, "fit": "1 cell of Gd₂Sn₂O₇(110) on 3 of CdS(110), with [1-10] along [1-1-2], in 72.9 Å² and 176 atoms; the film is strained by −2.6% and −2.6% in the plane and +2.1% along its normal", "values": {"valence_offset_eV": -0.81, "conduction_offset_eV": 1.64, "work_of_separation_J_per_m2": 0.56, "shortest_distance_across_A": 2.18, "interface_dipole_eV": -0.45, "alignment": "straddling (type I), with the lower conduction edge in CdS and the higher valence edge in CdS"}, "standard_errors": {}, "definitions": {"valence_offset_eV": "The film's valence edge less the substrate's.", "conduction_offset_eV": "The film's conduction edge less the substrate's.", "work_of_separation_J_per_m2": "The energy to part the interface into two relaxed slabs, with the film still strained.", "shortest_distance_across_A": "The shortest distance between an atom of the substrate and one of the film.", "interface_dipole_eV": "How far joining raises the film's levels against the substrate's, from where a common vacuum level puts them."}, "search": ["the learned potential PET-MAD, with D3's dispersion, relaxed 32 placings, and has a work of separation of 0.57 J/m² for this one", "CdS ends, before relaxing and in one cell of its face, in CdS, CdS at 2.1 Å", "Gd₂Sn₂O₇ ends, before relaxing and in one cell of its face, in GdSnO₂, O₂ at 0.6 Å, Gd₂Sn₂O₆ at 2.1 Å (the cut goes through a plane of Gd₂Sn₂O₄, and leaves it partly filled, with GdSnO₂)", "the potential has no spin, and was given Y in place of Gd"], "other_endings": [], "bonding": "shortest distance across 2.18 Å (O–Cd, the film's atom first); contacts within 1.17 times their covalent radii and 0.7 Å of both atoms' shortest: O–Cd 2.7 per nm² at 2.18–2.40 Å, Sn–S 1.4 per nm² at 2.53 Å, Gd–S 1.4 per nm² at 3.10 Å", "structure": {"cell_A": [[4.145, 5.862, 0.0], [-8.29, 5.862, 0.0], [0.0, 0.0, 56.0]], "symbols": "Cd S Cd S Cd S Cd S Cd S Cd S Cd S Cd S Cd S Cd S Cd S Cd S Cd S Cd S Cd S Cd S Cd S Cd S Cd S Cd S Cd S Cd S Cd S Cd S Cd S Cd S Cd S Cd S Cd S Cd S Cd S Cd S Cd S O O Gd Sn O O Gd Gd Sn Sn O O O O O O O O O O Gd Gd Sn Sn O O O O Gd Gd Sn Sn O O O O O O O O O O Gd Gd Sn Sn O O O O Gd Gd Sn Sn O O O O O O O O O O Gd Gd Sn Sn O O O O Gd Gd Sn Sn O O O O O O O O O O Gd Gd Sn Sn O O O O Gd Gd Sn Sn O O O O O O O O Gd Sn O O", "substrate_atoms": 66, "positions_from_the_learned_potential_A": [[-4.14, 6.3, 7.84], [-2.06, 7.45, 7.19], [-2.07, 8.83, 9.29], [-4.14, 10.28, 9.46], [-4.14, 5.91, 11.52], [-2.07, 7.37, 11.43], [-2.07, 8.79, 13.53], [-4.15, 10.26, 13.53], [-4.15, 5.86, 15.6], [-2.07, 7.33, 15.6], [-2.07, 8.79, 17.68], [-4.15, 10.26, 17.68], [-4.15, 5.86, 19.75], [-2.07, 7.33, 19.75], [-2.07, 8.79, 21.82], [-4.15, 10.26, 21.82], [-4.15, 5.82, 23.89], [-2.11, 7.31, 23.85], [-2.15, 8.65, 26.06], [-4.06, 10.32, 26.03], [-4.61, 6.04, 27.68], [-2.04, 6.55, 27.4], [0.01, 0.44, 7.84], [-6.21, 7.45, 7.19], [2.08, 2.96, 9.29], [0.01, 4.42, 9.46], [0.0, 0.05, 11.52], [-6.21, 7.37, 11.43], [2.07, 2.93, 13.53], [0.0, 4.4, 13.53], [0.0, 0.0, 15.6], [-6.22, 7.33, 15.6], [2.07, 2.93, 17.68], [0.0, 4.4, 17.68], [0.0, 0.0, 19.75], [-6.22, 7.33, 19.75], [2.07, 2.93, 21.82], [0.0, 4.4, 21.82], [-8.28, 5.87, 23.88], [-6.18, 7.32, 23.89], [-6.1, 8.78, 25.96], [0.17, 4.39, 25.85], [0.1, 0.54, 27.6], [-6.26, 7.74, 28.22], [0.01, 6.3, 7.84], [-2.06, 1.59, 7.19], [-2.07, 2.96, 9.29], [-4.14, 4.42, 9.46], [0.0, 5.91, 11.52], [-2.07, 1.51, 11.43], [-2.07, 2.93, 13.53], [-4.15, 4.4, 13.53], [0.0, 5.86, 15.6], [-2.07, 1.47, 15.6], [-2.07, 2.93, 17.68], [-4.15, 4.4, 17.68], [0.0, 5.86, 19.75], [-2.07, 1.47, 19.75], [-2.07, 2.93, 21.82], [-4.15, 4.4, 21.82], [0.02, 5.94, 23.85], [-2.03, 1.52, 23.92], [-2.02, 3.12, 25.93], [-4.29, 4.28, 25.92], [0.44, 5.93, 27.82], [-1.98, 1.8, 28.05], [-3.95, 5.68, 48.81], [-2.0, 8.44, 48.81], [-3.94, 3.34, 48.51], [-2.07, 6.42, 48.54], [-0.04, 6.76, 48.37], [-1.72, 4.38, 48.37], [-2.91, 9.23, 46.75], [-5.0, 6.27, 46.75], [1.14, 6.23, 46.8], [-0.83, 3.45, 46.81], [-4.8, 3.94, 46.7], [-4.9, 8.41, 46.65], [0.98, 4.26, 46.92], [-2.22, 2.12, 47.31], [-2.61, 6.79, 46.67], [-7.19, 5.64, 46.81], [0.07, 6.86, 45.2], [2.41, 5.76, 45.28], [0.04, 2.41, 45.28], [-1.78, 4.24, 45.2], [2.32, 3.31, 44.97], [-4.04, 3.41, 44.75], [-1.87, 6.27, 44.88], [0.22, 0.4, 45.03], [-3.8, 5.75, 44.57], [-6.19, 6.8, 44.57], [-3.81, 10.16, 44.57], [-2.02, 8.26, 44.57], [-0.84, 3.34, 43.03], [1.23, 6.28, 43.03], [-4.99, 6.28, 43.03], [-2.91, 9.21, 43.03], [1.25, 4.06, 43.03], [-2.94, 2.63, 43.03], [-5.27, 4.28, 43.02], [-4.7, 8.27, 43.03], [-0.52, 0.93, 43.03], [-1.16, 5.76, 43.03], [-6.17, 6.79, 41.43], [-3.81, 5.76, 41.43], [-2.04, 8.27, 41.43], [-3.79, 10.15, 41.43], [-3.95, 3.35, 41.14], [2.27, 3.35, 41.14], [0.19, 0.41, 41.14], [-1.88, 6.28, 41.14], [2.41, 5.76, 40.86], [0.05, 6.79, 40.86], [-1.71, 4.29, 40.86], [0.03, 2.41, 40.86], [-2.91, 9.21, 39.26], [-4.99, 6.28, 39.26], [1.23, 6.28, 39.26], [-0.84, 3.35, 39.26], [-4.96, 4.06, 39.26], [-5.01, 8.49, 39.26], [0.94, 4.28, 39.26], [-2.62, 2.41, 39.26], [-2.59, 6.79, 39.26], [-7.38, 5.76, 39.26], [0.05, 6.79, 37.66], [2.41, 5.76, 37.66], [0.03, 2.41, 37.66], [-1.71, 4.29, 37.66], [2.27, 3.35, 37.38], [-3.95, 3.35, 37.38], [-1.88, 6.28, 37.37], [0.19, 0.42, 37.38], [-3.81, 5.76, 37.09], [-6.17, 6.79, 37.09], [-3.79, 10.15, 37.09], [-2.04, 8.27, 37.09], [-0.8, 3.3, 35.51], [1.29, 6.25, 35.52], [-5.0, 6.3, 35.52], [-2.94, 9.21, 35.52], [1.26, 4.05, 35.49], [-2.9, 2.6, 35.57], [-5.29, 4.29, 35.55], [-4.71, 8.27, 35.53], [-0.51, 0.91, 35.44], [-1.12, 5.76, 35.5], [-6.18, 6.8, 33.95], [-3.8, 5.76, 33.98], [-2.02, 8.26, 33.97], [-3.81, 10.17, 33.96], [-4.02, 3.4, 33.83], [2.32, 3.31, 33.53], [0.23, 0.39, 33.46], [-1.87, 6.26, 33.66], [2.42, 5.73, 33.22], [0.07, 6.85, 33.33], [-1.76, 4.23, 33.38], [0.06, 2.4, 33.21], [-2.85, 9.21, 31.83], [-4.99, 6.25, 31.83], [1.13, 6.21, 31.74], [-0.86, 3.47, 31.75], [-4.74, 3.96, 31.9], [-4.85, 8.4, 31.89], [0.98, 4.24, 31.59], [-2.29, 2.15, 31.35], [-2.57, 6.74, 31.83], [-7.18, 5.62, 31.7], [0.01, 6.63, 30.07], [-1.75, 4.42, 30.21], [-3.87, 3.3, 30.04], [-2.08, 6.47, 29.9], [-4.04, 5.63, 29.76], [-1.93, 8.54, 29.87]], "relaxed_positions_A": [[-4.14, 6.3, 7.84], [-2.06, 7.45, 7.19], [-2.07, 8.83, 9.29], [-4.14, 10.28, 9.46], [-4.14, 5.91, 11.52], [-2.07, 7.37, 11.43], [-2.07, 8.79, 13.53], [-4.15, 10.26, 13.53], [-4.15, 5.86, 15.6], [-2.07, 7.33, 15.6], [-2.07, 8.79, 17.68], [-4.15, 10.26, 17.68], [-4.15, 5.86, 19.75], [-2.07, 7.33, 19.75], [-2.07, 8.79, 21.82], [-4.15, 10.26, 21.82], [-4.14, 5.81, 23.9], [-2.1, 7.31, 23.85], [-2.13, 8.66, 26.05], [-4.06, 10.32, 26.03], [-4.57, 6.08, 27.68], [-2.02, 6.54, 27.39], [0.01, 0.44, 7.84], [-6.21, 7.45, 7.19], [2.08, 2.96, 9.29], [0.01, 4.42, 9.46], [0.0, 0.05, 11.52], [-6.21, 7.37, 11.43], [2.07, 2.93, 13.53], [0.0, 4.4, 13.53], [0.0, 0.0, 15.6], [-6.22, 7.33, 15.6], [2.07, 2.93, 17.68], [0.0, 4.4, 17.68], [0.0, 0.0, 19.75], [-6.22, 7.33, 19.75], [2.07, 2.93, 21.82], [0.0, 4.4, 21.82], [-8.27, 5.87, 23.88], [-6.18, 7.31, 23.89], [-6.09, 8.78, 25.94], [0.17, 4.38, 25.85], [0.11, 0.53, 27.61], [-6.26, 7.76, 28.22], [0.01, 6.3, 7.84], [-2.06, 1.59, 7.19], [-2.07, 2.96, 9.29], [-4.14, 4.42, 9.46], [0.0, 5.91, 11.52], [-2.07, 1.51, 11.43], [-2.07, 2.93, 13.53], [-4.15, 4.4, 13.53], [0.0, 5.86, 15.6], [-2.07, 1.47, 15.6], [-2.07, 2.93, 17.68], [-4.15, 4.4, 17.68], [0.0, 5.86, 19.75], [-2.07, 1.47, 19.75], [-2.07, 2.93, 21.82], [-4.15, 4.4, 21.82], [0.02, 5.93, 23.85], [-2.03, 1.51, 23.91], [-2.01, 3.11, 25.92], [-4.27, 4.29, 25.94], [0.43, 5.9, 27.84], [-1.98, 1.76, 28.04], [-3.97, 5.68, 48.86], [-2.01, 8.44, 48.86], [-3.95, 3.35, 48.56], [-2.08, 6.42, 48.59], [-0.05, 6.76, 48.42], [-1.73, 4.39, 48.42], [-2.92, 9.23, 46.8], [-5.01, 6.28, 46.8], [1.13, 6.24, 46.85], [-0.84, 3.46, 46.85], [-4.81, 3.95, 46.74], [-4.91, 8.42, 46.7], [0.97, 4.26, 46.96], [-2.23, 2.13, 47.35], [-2.62, 6.8, 46.71], [-7.2, 5.64, 46.86], [0.06, 6.86, 45.25], [2.4, 5.77, 45.33], [0.03, 2.41, 45.33], [-1.79, 4.25, 45.25], [2.3, 3.32, 45.01], [-4.05, 3.42, 44.79], [-1.88, 6.28, 44.92], [0.21, 0.4, 45.08], [-3.81, 5.75, 44.62], [-6.2, 6.81, 44.62], [-3.82, 10.17, 44.62], [-2.03, 8.27, 44.62], [-0.85, 3.35, 43.07], [1.22, 6.28, 43.07], [-5.0, 6.28, 43.07], [-2.93, 9.21, 43.07], [1.24, 4.07, 43.07], [-2.95, 2.64, 43.07], [-5.29, 4.29, 43.07], [-4.71, 8.28, 43.07], [-0.53, 0.93, 43.07], [-1.17, 5.77, 43.07], [-6.18, 6.8, 41.47], [-3.82, 5.77, 41.48], [-2.05, 8.27, 41.48], [-3.8, 10.15, 41.47], [-3.96, 3.35, 41.19], [2.26, 3.35, 41.19], [0.18, 0.42, 41.19], [-1.89, 6.28, 41.19], [2.4, 5.77, 40.9], [0.04, 6.8, 40.9], [-1.72, 4.29, 40.9], [0.02, 2.41, 40.9], [-2.92, 9.21, 39.31], [-5.0, 6.28, 39.31], [1.22, 6.28, 39.31], [-0.85, 3.35, 39.31], [-4.97, 4.07, 39.31], [-5.02, 8.5, 39.31], [0.93, 4.29, 39.31], [-2.64, 2.42, 39.31], [-2.6, 6.8, 39.31], [-7.39, 5.77, 39.31], [0.04, 6.8, 37.71], [2.4, 5.77, 37.71], [0.02, 2.41, 37.71], [-1.72, 4.29, 37.71], [2.26, 3.35, 37.43], [-3.96, 3.35, 37.42], [-1.89, 6.28, 37.42], [0.18, 0.42, 37.42], [-3.82, 5.77, 37.14], [-6.18, 6.8, 37.14], [-3.8, 10.15, 37.14], [-2.05, 8.27, 37.14], [-0.81, 3.3, 35.53], [1.28, 6.25, 35.54], [-5.02, 6.31, 35.56], [-2.95, 9.22, 35.56], [1.27, 4.05, 35.51], [-2.92, 2.61, 35.59], [-5.31, 4.3, 35.57], [-4.71, 8.28, 35.56], [-0.5, 0.91, 35.48], [-1.15, 5.77, 35.53], [-6.19, 6.8, 33.98], [-3.81, 5.78, 34.0], [-2.05, 8.27, 33.99], [-3.82, 10.17, 34.0], [-4.04, 3.41, 33.84], [2.31, 3.32, 33.55], [0.22, 0.39, 33.5], [-1.89, 6.27, 33.69], [2.41, 5.75, 33.26], [0.06, 6.85, 33.34], [-1.77, 4.24, 33.38], [0.04, 2.4, 33.24], [-2.86, 9.21, 31.81], [-5.0, 6.25, 31.82], [1.13, 6.23, 31.77], [-0.86, 3.47, 31.76], [-4.73, 3.95, 31.87], [-4.89, 8.42, 31.85], [0.96, 4.26, 31.64], [-2.28, 2.14, 31.34], [-2.57, 6.74, 31.84], [-7.22, 5.65, 31.72], [0.02, 6.62, 30.09], [-1.72, 4.42, 30.22], [-3.86, 3.28, 29.99], [-2.07, 6.45, 29.91], [-4.03, 5.64, 29.74], [-1.95, 8.51, 29.85]], "largest_force_eV_per_A": 0.031}, "notes_on_the_results": {"warnings": ["In the slab of Gd₂Sn₂O₇, the elements' potentials have shifted from the bulk's by amounts that differ by 0.27 eV, and their mean places its edges.", "Gd₂Sn₂O₇'s bare levels, and so the dipole, are those of its partly filled plane, and may be far from a real surface's. So may the line-up, where the crystals hardly bond."]}, "run_times": ["structure search with the learned potential PET-MAD and D3 (176 atoms): 505 s on 16 vCPUs (AMD EPYC).", "r²SCAN+rVV10 potentials and edges of a bulk crystal in our DFT code (2 atoms): 13 s on 16 vCPUs (Intel Xeon).", "HSE06 band edges of a bulk crystal in our DFT code (2 atoms): 7 s on 16 vCPUs (Intel Xeon).", "r²SCAN+rVV10 potentials and edges of a bulk crystal in our DFT code (22 atoms): 8 s on 16 vCPUs (AMD EPYC).", "HSE06 band edges of a bulk crystal in our DFT code (22 atoms): 67 s on 60 vCPUs (AMD EPYC).", "r²SCAN+rVV10 relaxation of a slab in our DFT code, 2 runs (110 to 176 atoms): 898 to 2,128 s each on 16 vCPUs (AMD EPYC, Intel Xeon).", "r²SCAN+rVV10 single point of a slab in our DFT code, 2 runs (110 to 176 atoms): 196 to 1,930 s each on 16 vCPUs (AMD EPYC).", "r²SCAN+rVV10 relaxation of a slab in our DFT code (66 atoms): 29 s on 16 vCPUs (AMD EPYC).", "r²SCAN+rVV10 single point of a slab in our DFT code (66 atoms): 47 s on 16 vCPUs (AMD EPYC)."]}